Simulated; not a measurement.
{"material": "amorphous Ge₂₉Sb₉S₆₂", "family": "chalcogenide glasses", "design": {"Ge": 29, "As": 0, "Sb": 9, "Si": 0, "Ga": 0, "chalcogens": {"S": 100}}, "nominal_atomic_percent": {"Ge": 29, "Sb": 9, "S": 62.0}, "method": "One small cell of this glass, which a learned potential quenched from the melt. r²SCAN-D3 in the DFT code relaxed the atoms without spin, in a cell whose volume the potential had set, and HSE06 was run on the result. A gap lies between a cell's highest filled and lowest empty levels at Γ. The gap without tail states leaves about four orbitals per hundred atoms out of each band. The formation energy is from the elements' crystals, with no correction. The quench is many orders of magnitude faster than any real melt's, and the glass has no hydrogen or pores, so a deposited film may be denser or lighter. This composition may crystallise or unmix when it is really melted. In tests r²SCAN-D3 lowered the potential's resting cells by 20 to 75 meV/atom, so the potential's structures are approximate.", "check_against_measurements": "None of these values has been checked against measurements.", "atoms_in_the_cell": {"Ge": 23, "S": 49, "Sb": 6}, "shows_crystalline_order": false, "formation_energy_ev_per_atom": -0.258, "r2scan_gap_ev": 1.127, "r2scan_gap_without_tail_states_ev": 2.034, "hse06_gap_ev": 1.609, "hse06_gap_without_tail_states_ev": 2.59, "relaxation": {"converged": true, "steps": 13, "energy_change_ev": -2.739, "largest_force_left_ev_per_angstrom": 0.036}, "structure_from_the_learned_potential": {"cubic_cell_side_angstrom": 12.96, "positions_angstrom": {"Ge": [[7.948, 5.704, 9.604], [10.426, 3.819, 11.105], [2.479, 1.133, 5.834], [3.948, 12.56, 10.632], [5.239, 1.586, 7.877], [2.947, 4.227, 7.615], [7.993, 6.401, 2.886], [3.763, 11.311, 0.854], [4.36, 6.047, 10.479], [9.803, 1.872, 4.953], [2.444, 7.158, 2.995], [1.476, 3.715, 3.716], [8.231, 8.718, 4.725], [8.829, 2.453, 8.405], [5.222, 6.959, 0.896], [9.341, 8.809, 8.664], [12.769, 8.824, 7.766], [4.945, 9.24, 11.384], [11.341, 9.146, 11.675], [12.349, 3.306, 7.727], [1.57, 5.154, 5.757], [10.117, 3.404, 1.862], [12.507, 6.808, 0.856]], "S": [[10.849, 8.436, 0.724], [5.061, 3.67, 7.089], [3.213, 0.197, 12.673], [1.026, 8.441, 9.757], [4.587, 1.65, 10.009], [2.035, 7.28, 5.209], [9.367, 9.614, 10.754], [4.43, 8.156, 2.628], [11.954, 10.971, 8.327], [7.426, 7.634, 8.644], [3.604, 6.085, 12.59], [0.835, 8.338, 2.038], [12.674, 7.459, 10.931], [10.73, 1.675, 7.149], [12.682, 10.965, 11.991], [2.57, 4.968, 9.68], [7.373, 0.928, 7.671], [11.976, 11.627, 2.48], [12.337, 5.056, 6.375], [10.032, 5.583, 2.402], [5.818, 11.212, 10.653], [8.265, 2.263, 1.333], [12.286, 3.916, 9.863], [8.886, 12.959, 4.176], [10.931, 7.387, 8.178], [0.786, 12.831, 5.22], [11.473, 3.294, 0.073], [8.784, 4.585, 7.831], [6.149, 4.681, 10.462], [6.424, 5.261, 1.787], [9.114, 11.253, 0.624], [4.247, 0.02, 6.626], [3.087, 9.583, 12.56], [7.865, 6.547, 5.127], [2.5, 11.443, 9.376], [1.614, 2.257, 7.688], [9.418, 5.817, 11.304], [6.548, 8.151, 12.495], [4.407, 8.079, 9.549], [3.271, 2.306, 4.127], [2.696, 11.191, 2.801], [6.981, 10.078, 5.938], [11.393, 2.467, 3.496], [7.95, 8.62, 2.522], [9.047, 2.125, 10.606], [10.264, 9.521, 5.173], [8.071, 3.263, 4.839], [5.912, 11.281, 1.456], [2.598, 5.07, 2.239]], "Sb": [[1.028, 0.036, 2.754], [9.152, 10.868, 6.892], [0.29, 12.396, 9.874], [11.102, 12.64, 0.454], [7.073, 1.517, 3.417], [7.219, 12.619, 12.836]]}}, "structure_relaxed_by_dft": {"cubic_cell_side_angstrom": 12.96, "positions_angstrom": {"Ge": [[8.037, 5.583, 9.617], [10.727, 3.706, 11.031], [2.629, 1.263, 5.862], [3.863, 12.621, 10.543], [5.34, 1.63, 7.917], [3.18, 4.279, 7.452], [7.706, 6.27, 2.89], [3.975, 11.573, 0.788], [4.397, 6.14, 10.392], [9.104, 1.582, 4.692], [2.446, 7.149, 2.987], [1.207, 3.732, 3.767], [8.067, 8.485, 4.849], [8.976, 2.244, 8.185], [5.127, 7.018, 0.759], [9.494, 8.827, 8.797], [0.165, 8.519, 8.024], [4.984, 9.349, 11.296], [11.162, 9.134, 11.982], [12.434, 3.529, 7.923], [1.761, 5.266, 5.674], [9.63, 3.229, 1.649], [12.492, 6.954, 1.109]], "S": [[10.727, 8.602, 1.055], [5.328, 3.696, 7.149], [3.202, 0.351, 12.591], [1.001, 8.33, 10.286], [4.607, 1.686, 10.019], [2.539, 7.297, 5.209], [9.406, 9.838, 10.831], [4.415, 8.146, 2.512], [12.115, 10.864, 8.208], [7.625, 7.527, 8.703], [3.518, 6.159, 12.446], [0.847, 8.458, 2.211], [12.468, 7.435, 11.331], [10.374, 1.581, 6.52], [12.742, 10.859, 12.002], [2.68, 5.112, 9.469], [7.379, 0.733, 7.852], [12.375, 11.628, 2.568], [0.085, 5.591, 7.11], [9.665, 5.375, 2.189], [5.733, 11.317, 10.484], [7.648, 2.253, 0.983], [12.696, 4.095, 10.217], [7.962, 12.725, 4.071], [11.089, 7.417, 8.406], [1.006, 12.855, 5.239], [11.295, 3.114, 0.156], [8.812, 4.406, 7.828], [6.172, 4.787, 10.545], [6.222, 5.254, 1.587], [9.377, 11.628, 0.842], [4.417, 0.115, 6.564], [3.248, 9.803, 12.592], [7.581, 6.306, 5.115], [2.377, 11.563, 9.296], [1.914, 2.356, 7.72], [9.409, 5.466, 11.371], [6.538, 8.247, 12.46], [4.401, 8.191, 9.5], [3.28, 2.522, 4.2], [3.171, 11.534, 2.843], [6.875, 9.829, 6.13], [10.682, 1.958, 3.146], [7.832, 8.479, 2.629], [9.712, 1.817, 10.254], [10.127, 9.237, 5.251], [7.479, 3.077, 4.535], [6.197, 11.752, 1.258], [2.193, 5.088, 2.193]], "Sb": [[1.316, 0.232, 2.836], [9.082, 10.706, 6.911], [0.061, 12.278, 9.839], [11.593, 12.623, 0.521], [6.36, 1.348, 3.163], [7.688, 12.898, 12.606]]}}, "run_times": ["a learned potential's quench at 0.5 K/ps in LAMMPS, 4 melts to a run, 4 runs (400 atoms): 6,860 to 7,978 s each on 4 vCPUs (AMD EPYC).", "a learned potential's quench of 6 small cells in LAMMPS (81 atoms): 274 s on 4 vCPUs (AMD EPYC).", "r²SCAN-D3 relaxation, 6 runs (78 to 81 atoms): 73 to 185 s each on 16 vCPUs (AMD EPYC, Intel Xeon).", "r²SCAN-D3 single point, 6 runs (78 to 81 atoms): 6 to 14 s each on 16 vCPUs (AMD EPYC, Intel Xeon).", "HSE06 single point, 6 runs (78 to 81 atoms): 16 to 42 s each on 16 vCPUs (AMD EPYC, Intel Xeon)."]}